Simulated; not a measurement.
{"property": "local vibrational modes of a defect", "host": "β-Si₃N₄", "formula": "Si3N4", "defect": "an interstitial H paired with an interstitial O", "symbol": "H_i–O_i", "charge": "+1", "space_group_of_the_host": "P6_3/m", "series": ["Local modes of an interstitial H paired with another defect, in β-Si₃N₄", "Local modes of H_i–O_i in β-Si₃N₄, by charge", "Local modes of H_i–O_i(+1) across hosts"], "method": "Every value is calculated by DFT, and not measured, in the plane-wave PAW program VASP 6.6.1, and is in the meta-GGA r²SCAN unless it's under another method's name. The cell has 84 sites, on the lattice of r²SCAN in our DFT code, with one mean-value k-point, a cutoff of 500 eV and the PAW files H_GW, N_GW_new, O_GW_new and Si. Its charge has a uniform background, and its forces no correction for that. Each run began with a rough one in PBEsol, from neutral atoms, whose mismatch in charge can set off a BRMIX warning there. The form and spin that it starts from were the lowest at this charge in HSE06, in a search of many sites, shapes and spins in our DFT code, on an earlier build, in which this charge is stable for some Fermi levels. That leaves out states whose carrier spreads into the host's bands. Such a search misses a lower form in about 4% of cases. r²SCAN relaxed that start, and moved each light atom (H#2 and O#1) by ±0.02 Å along three axes. The other force constants began as the perfect supercell's in r²SCAN, with guessed springs for new bonds. Those that a local mode needs were then calculated, by further moves along it, until at least 95% of it lay along calculated moves. That analysis is by our own code. To compare methods, the screened hybrid HSE06 and the GGAs PBEsol and RPBE were each set to relax the defect in that cell, and to move it there along the highest of those modes, up to three (only the highest of a degenerate set), allowing for a small change in their shape. All keep that one lattice. Each method's own would change its values. A stretch's anharmonic levels solve Schrödinger's equation on r²SCAN's curve along that mode alone. That leaves out its coupling to bends, rotation and the neighbours' own motion, which matters most for H between two atoms or in a strong hydrogen bond. There is no dispersion term, spin–orbit coupling, temperature or zero-point expansion of the lattice.", "lab_check": "For modes of H, r²SCAN passed a check against 43 measured lines, mostly stretches, in Si, Ge, III–V and II–VI compounds and oxides. Taking the anharmonic fundamental where one is given, it was 3.3% off on average and 12% at worst, and its changes between defects in one host were 15% off, with the right sign in all 61 that were over 3%. Ten of those stretches have only a harmonic value, which was 5% too high on average. With the same anharmonic shifts, HSE06 was about 4% off (mostly too high), PBEsol 6% (mostly too low) and RPBE 3%. For modes of heavier atoms, r²SCAN passed a check against 45 measured lines in semiconductors, with none in an oxide. It found no mode for one. Its harmonic values of the rest were 2.0% off on average and 9% at worst, and its changes between defects in one host were 8% off, with the right sign in 269 of the 270 that were over 3%. HSE06 was about 2% off, and PBEsol and RPBE 3 to 4% too low. Over both H and heavier atoms, 45 isotope shifts were 4.6% off. Most of the measured lines were read in abstracts, reviews and tables, and no mode in a gap of the host's bands was among them.", "known_error": "In 95 defects in oxides, nitrides and other crystals with wide gaps, a cell of about twice this size changed local modes by 0.5% on average and 2.6% at most, but for one that relaxed otherwise. A 2×2×2 k-mesh changed those of about 120 defects by 0.2% on average and 3% at most. Harder PAW files at 950 eV changed 115 defects' modes by 0.5% on average and 7% at most. Moving every atom changed three defects' by at most 0.2%. A mode near a band's edge can count as local in one cell and not in another, and one can be missed if it's weakly localised, above all in a gap, or if it lies mostly on a displaced neighbour. Under 1,000 cm⁻¹ HSE06's values, which come from its forces, are now and then rough. ", "definitions": "A local mode here lies outside the perfect crystal's phonon bands (over 1% above their top, or in a gap and 2.5% clear of them), and has at least 30% of its kinetic energy on the light atoms and their neighbours. The defect's other atoms may have modes of their own, which are given apart, and only where they were calculated and lie over 2% above the bands. The point group is that of the atoms within about 3 Å of the defect, to 0.05 Å. Modes that it makes degenerate are given as one, at their mean, since the cell's shape and its k-points can split them, and can lower the point group too. Wavenumbers are harmonic unless they're called anharmonic, and are for each element's commonest isotope. Whether a mode shows in infrared absorption or Raman scattering isn't calculated. A light atom's force constants and own wavenumbers are with every other atom held, along its three principal axes, and aren't lines of a spectrum. Its quartiles are those of the wavenumbers among which its kinetic energy along that axis is shared once all atoms move. Inside the host's bands these are rough, since they rest mostly on the perfect crystal's force constants, and are no sharp lines. A small v is a vacancy.", "structure_in_r²SCAN": {"shape": "One O lies between the sites, with 1 H at 0.98 Å and 1 N at 1.49 Å. One H lies between the sites, with 1 O at 0.98 Å and 2 N at 1.96 to 2.04 Å. Those two atoms are 0.98 Å apart.", "point_group": "C1", "atoms_Å": {"O#1": "0.000 0.000 0.000", "H#2": "0.538 -0.023 0.819", "N#3": "-0.777 -1.264 0.054", "N#4": "1.499 -1.694 1.499"}, "largest_force_left_eV/Å": 0.005}, "electrons_in_r²SCAN": {"net_spin_μB": 0, "least_gap_within_one_spin_at_the_k_point_eV": 4.03, "energies_of_other_net_spins_above_it_unrelaxed_eV": {"2 μB": 4.44}}, "top_of_the_host's_phonon_bands_in_r²SCAN": "1121 cm⁻¹, from the force constants of a perfect cell of 168 sites. Those lack the long-range field of the longest longitudinal optical waves, which may lie higher, or in a gap. Without that field a gap among the optical bands can also close, and a mode in it then isn't listed.", "local_modes": [{"r²SCAN_wavenumber_cm⁻¹": 3476, "degeneracy": 1, "lies": "210% above the host's phonon bands", "motion": "It mainly stretches O#1–H#2.", "shares_of_its_kinetic_energy": {"H#2": 0.94, "O#1": 0.06}, "moves_for_a_longest_of_1": {"O#1": "-0.03 0.00 -0.05", "H#2": "0.55 0.00 0.84"}, "changes_of_bonds_with_those_moves": {"O#1–H#2": 1.06}, "direction_of_H#2's_move": "33° from the c axis", "isotopes_in_r²SCAN": [{"change": "D in place of H at H#2", "wavenumber_cm⁻¹": 2531, "shift_cm⁻¹": -944.8, "ratio_of_H's_to_D's": 1.373}, {"change": "¹⁸O in place of ¹⁶O at O#1", "wavenumber_cm⁻¹": 3465, "shift_cm⁻¹": -11.4}], "anharmonic_in_r²SCAN": {"fundamental_cm⁻¹": 3284, "change_from_the_harmonic_%": -5.5, "first_overtone_cm⁻¹": 6369, "fundamental_with_D_cm⁻¹": 2430, "ratio_of_H's_to_D's": 1.351, "change_in_O#1–H#2_in_Å_and_energy_in_eV": ["-0.257 2.876", "-0.129 0.486", "0.000 0.000", "0.129 0.258", "0.257 0.779", "0.386 1.341", "0.515 1.860"], "notes": ["Of the terms that are left out, the neighbours' giving way to its mean pull would by itself lower it by roughly 1%."]}, "by_method_cm⁻¹": {"r²SCAN": 3476, "HSE06": 3557, "PBEsol": 3245, "RPBE": 3369}, "methods'_range_as_%_of_their_mean": 9.1}, {"r²SCAN_wavenumber_cm⁻¹": 1361, "degeneracy": 1, "lies": "21% above the host's phonon bands", "motion": "H#2 moves across its bond to O#1: a bend, or wag.", "shares_of_its_kinetic_energy": {"H#2": 0.86, "O#1": 0.07, "N#3": 0.05}, "moves_for_a_longest_of_1": {"O#1": "-0.01 0.04 -0.06", "H#2": "-0.46 -0.86 0.24", "N#3": "0.04 0.01 0.05"}, "direction_of_H#2's_move": "76° from the c axis", "isotopes_in_r²SCAN": [{"change": "D in place of H at H#2", "no_value": "It then mixes with other modes, or no longer counts as local."}, {"change": "¹⁸O in place of ¹⁶O at O#1", "wavenumber_cm⁻¹": 1356, "shift_cm⁻¹": -5.3}, {"change": "¹⁵N in place of ¹⁴N at N#3", "wavenumber_cm⁻¹": 1359, "shift_cm⁻¹": -2.3}], "by_method_cm⁻¹": {"r²SCAN": 1361, "HSE06": 1373, "PBEsol": 1305, "RPBE": 1325}, "methods'_range_as_%_of_their_mean": 5.0}], "light_atoms_in_r²SCAN": [{"atom": "H#2", "neighbours_Å": {"O#1": 0.98}, "nearest_N_O_or_F_that_it_faces": "N#4, at 2.04 Å from it and 2.71 Å from O#1, with an angle of 124° at the H", "principal_axes": [{"axis": "-0.55 -0.01 -0.83", "force_constant_eV/Å²": 42.2, "own_wavenumber_cm⁻¹": 3374, "quartiles_cm⁻¹": [3480, 3480, 3480]}, {"axis": "-0.42 -0.86 0.29", "force_constant_eV/Å²": 6.05, "own_wavenumber_cm⁻¹": 1277, "quartiles_cm⁻¹": [1360, 1360, 1360]}, {"axis": "-0.72 0.51 0.47", "force_constant_eV/Å²": 1.01, "own_wavenumber_cm⁻¹": 523, "quartiles_cm⁻¹": [410, 520, 590]}], "harmonic_zero_point_energy_saved_by_D_meV": 91}, {"atom": "O#1", "neighbours_Å": {"H#2": 0.98, "N#3": 1.485}, "angle_between_them_°": 104, "principal_axes": [{"axis": "0.57 0.03 0.82", "force_constant_eV/Å²": 52.7, "own_wavenumber_cm⁻¹": 946, "quartiles_cm⁻¹": [220, 310, 410]}, {"axis": "0.36 0.89 -0.28", "force_constant_eV/Å²": 25.9, "own_wavenumber_cm⁻¹": 664, "quartiles_cm⁻¹": [320, 470, 860]}, {"axis": "0.73 -0.46 -0.50", "force_constant_eV/Å²": 7.57, "own_wavenumber_cm⁻¹": 359, "quartiles_cm⁻¹": [290, 340, 410]}]}], "bonds_by_method_Å": {"H#2···N#4": {"r²SCAN": 2.044, "HSE06": 2.023, "PBEsol": 1.968, "RPBE": 2.018}, "O#1–H#2": {"r²SCAN": 0.98, "HSE06": 0.976, "PBEsol": 1.0, "RPBE": 0.989}}, "host_crystal": {"primitive_cell_Å": ["0.0000 0.0000 -2.9061", "3.8027 -6.5865 0.0000", "-7.6055 0.0000 0.0000"], "supercell_matrices": {"84 sites": [[2, 1, 0], [2, -1, -1], [-2, 0, -1]]}}, "run_times": ["r²SCAN relaxation, force constants and local modes, in VASP, in the small cell (86 atoms): 3,118 s on 16 vCPUs (AMD EPYC).", "HSE06 relaxation and displacements, in VASP, in the small cell (86 atoms): 1,871 s on 16 vCPUs (AMD EPYC).", "PBEsol relaxation and displacements, in VASP, in the small cell (86 atoms): 314 s on 16 vCPUs (AMD EPYC).", "RPBE relaxation and displacements, in VASP, in the small cell (86 atoms): 322 s on 16 vCPUs (AMD EPYC).", "r²SCAN single point at another spin, in VASP, in the small cell (86 atoms): 174 s on 16 vCPUs (AMD EPYC)."]}